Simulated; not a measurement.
{"series": "Thermal ALD from Co(acac)2 and Si2H6", "what_changes": "the film or its face", "about": "These values are gathered from the members' own records, and the series may have further members that aren't given here. A pair of members is compared in the methods that have both. The methods disagree on it if two put it in opposite orders, each by more than any stated margin, and it's otherwise too close to tell if one is within that margin. Signs are counted likewise. A percentage is null where the mean size is within the margin. Agreement between methods doesn't show that they're right.", "quantities": [{"quantity": "the lowest temperature at which the precursor by itself goes on depositing its metal, or a carbide, nitride, oxide or phosphide of it, in K", "methods_and_checks": ["Our own mean-field simulations of thermal ALD on one face of the film, every 25 °C from 50 to 650 °C, with rate constants from plane-wave DFT: rev-vdW-DF2's structures and vibrations, and each functional's single points. Doses are 10 Pa of the precursor for 2 s and 100 Pa of each co-reactant for 10 s. optB88-vdW is close kin to rev-vdW-DF2, and RPBE has no dispersion, which can give a molecule a false barrier to landing. The model has only the film's own surface and buries free carbon only where a quantity says so, so it can miss the decomposition that ends a real window. It assumes that by-products never return, so that an uphill cycle can run, that a dose of Si or B limits itself, and that just one layer of a compound film can react in a cycle, and mixes freely. It also assumes that H and a co-reactant's own species don't crowd the precursor's, though in DFT's layers they do. Many windows rest on that, so a note gives rev-vdW-DF2's value with shared crowding where it differs. Each cycle has its own list of steps, whose choice can change a carbon-bearing precursor's growth hundreds of times, and decide whether there is any. A full layer can jam, since a step's products need their whole size in it, which can give a false lack of growth. Growth can be very sensitive to those sizes: making one residue 7% smaller cut one cycle's a hundredfold, and giving fragments that differ only in H their own sizes, in place of one, moved some onsets by over 200 K, in several functionals alike. Growth counts as the film's where it's near its composition, the precursor doesn't go on depositing with its residues, and no one foreign solid stays favoured, with over one atom a nm² of its foreign elements on the face, through all the doses (in unlimited growth, the precursor's) of the last cycle, or of most of the last ones where they swing. One usually is after some dose, so a real film may be impure. Growth doesn't count as self-limited where a longer dose of the precursor, or of a co-reactant with Al or Zn, was found to raise the deposit steeply, to several layers. All four functionals put every checked deposition from a halide, a carbonyl or RuO4 too far uphill, by about half of its enthalpy's mean size, so a lack of growth, or etching, may be false even where they agree. This model missed our pass mark against published processes (70% of each outcome right, and temperatures within 50 K, better than guessing their median and 75% in order). So did an earlier version, whose cases guided its changes. It ran at its own doses, on flat faces, and is fitted to no case, but wasn't built blind to any. Growth counted, self-limited or not, at any temperature that the paper tried, unless one foreign solid stayed favoured. The figures are rev-vdW-DF2's. Its new cases are too few for a pass. Of 6 processes that grew the metal, it grew it in 3, but all of those are just old cases with one more dose. In 6 that grew an oxide or a nitride, it grew no metal, but nothing else either. For 7 precursors, its temperatures of decomposition were a mean 219 K from the published ones (42% of the absolute temperature; +162 K with its sign), or 120 K (23%; +40 K) if their carbon can become graphite, against 85 K for guessing their median. Many of the published ones are only upper bounds, and one is disputed. On the old cases, which are no test of the changes, it grew the metal in 19 of the 24 that did (RPBE in 4, and rev-vdW-DF2 in 2 if every adsorbate crowds every other), and wrongly in 3 of the 11 that didn't. It was off by 78 K (16%; +58 K) in 18 lowest reported temperatures of growth, against 47 K for guessing, and by 267 K (50%; +255 K) in 8 of decomposition, or 126 K (24%; +37 K) with graphite, against 86 K. Temperatures outside 50 to 650 °C count as those ends, and without graphite 9 of the 15 precursors didn't decompose below 650 °C. Most of the processes that grew the metal burn the ligands of Ru, Rh or Ir, and none confirms the model's growth from a chloride, or of a silicide or an aluminide. The model also missed our pass mark on published processes for Co, Cu, Ni, Pt, W and four nitrides, with no silicide or aluminide among them. They were listed beforehand, but the model was then changed after runs on closely related cycles, and a few weren't calculated. In rev-vdW-DF2 it grew the metal in 13 of 15 that did (7 if every adsorbate crowds every other, and 4 in RPBE), though two of those were only a Cu precursor's own decomposition. The count stayed at 13 until more of nitrogen's steps were added, which made it 14, but that came after these results had been seen, so the gain is no test. It grew the metal in just 2 of 12 more that had been set aside as poorer tests. It grew a conducting nitride in 2 of 10 that did, and only from 450 °C. Of 28 that gave an oxide, another nitride or nothing, it wrongly grew the conductor in 11 (4 with that crowding), and nothing in 14. With O₂ or O₃ as the only co-reactant, all 12 processes of Co, Cu, Ni and W really gave oxides, but it gave the metal in 7. It was off by a mean 122 K (23% of the absolute temperature; +89 K with its sign) in 11 lowest reported temperatures of growth, most of all on the nitrides, against 79 K for guessing their median. In 11 temperatures of decomposition, many only bounds and none on Cu or Ni, it was off by 264 K (51%; +264 K), or 135 K (26%; +84 K) with graphite, against 66 K. Those figures count as 650 °C the 2 that didn't grow below that, and the 7 that didn't decompose (1 with graphite)."], "members": [{"member": "Co(0001)", "note": "No temperature can be given in rev-vdW-DF2, r²SCAN+rVV10, optB88-vdW and RPBE. With no Hubbard U, rev-vdW-DF2 forms CoO from its elements with a static energy of -1.58 eV, 32% less in size than r²SCAN+rVV10's -2.33, so it may miss an oxide. The precursor's carbon has no sink in the model's main runs, so any that stays shuts the face, and limits the growth by assumption. A lack of deposition by the precursor alone, or a window's upper end, is therefore no sign that it's stable. In the other limit, if its carbon can also become graphite with no barrier, which may be too easy, the precursor alone first goes on depositing at 150 °C in rev-vdW-DF2. Only bare C atoms and chains become graphite, so any other fragments can jam the face, and delay that by over 100 K. Each functional takes free Co(acac)2 at its own lowest spin, with 1 unpaired electron in rev-vdW-DF2, but 3 in r²SCAN+rVV10. On the face they all began from rev-vdW-DF2's spin, so one that favours another may bind it too weakly, by up to several tenths of an eV. Near or below the simulated amounts of C*, DFT's layers rebuild the face or react, so their saturation is unsure, and a real face may go on reacting."}, {"member": "CoSi(100)", "note": "No temperature can be given in r²SCAN+rVV10, optB88-vdW and RPBE. With shared crowding, 648 K. Any metal from the precursor by itself grows at this compound face's rates, though it would soon cover the face, so such growth may be false. The precursor's carbon has no sink in the model's main runs, so any that stays shuts the face, and limits the growth by assumption. A lack of deposition by the precursor alone, or a window's upper end, is therefore no sign that it's stable. In the other limit, if its carbon can also become graphite with no barrier, which may be too easy, the precursor alone still stops up to 650 °C in rev-vdW-DF2. Other residues, or fragments that don't reach bare C, can still shut the face, so that is no sign of stability either. Each functional takes free Co(acac)2 at its own lowest spin, with 1 unpaired electron in rev-vdW-DF2, but 3 in r²SCAN+rVV10. On the face they all began from rev-vdW-DF2's spin, so one that favours another may bind it too weakly, by up to several tenths of an eV.", "rev-vdW-DF2": 773.0}, {"member": "CoSi₂(110)", "note": "No temperature can be given in rev-vdW-DF2, r²SCAN+rVV10, optB88-vdW and RPBE. The precursor's carbon has no sink in the model's main runs, so any that stays shuts the face, and limits the growth by assumption. A lack of deposition by the precursor alone, or a window's upper end, is therefore no sign that it's stable. In the other limit, if its carbon can also become graphite with no barrier, which may be too easy, the precursor alone still stops up to 650 °C in rev-vdW-DF2. Other residues, or fragments that don't reach bare C, can still shut the face, so that is no sign of stability either. Each functional takes free Co(acac)2 at its own lowest spin, with 1 unpaired electron in rev-vdW-DF2, but 3 in r²SCAN+rVV10. On the face they all began from rev-vdW-DF2's spin, so one that favours another may bind it too weakly, by up to several tenths of an eV."}, {"member": "CoSi₂(111)", "note": "No temperature can be given in RPBE. With shared crowding, 773 K. Any metal from the precursor by itself grows at this compound face's rates, though it would soon cover the face, so such growth may be false. The precursor's carbon has no sink in the model's main runs, so any that stays shuts the face, and limits the growth by assumption. A lack of deposition by the precursor alone, or a window's upper end, is therefore no sign that it's stable. In the other limit, if its carbon can also become graphite with no barrier, which may be too easy, the precursor alone still stops up to 650 °C in rev-vdW-DF2. Other residues, or fragments that don't reach bare C, can still shut the face, so that is no sign of stability either. Each functional takes free Co(acac)2 at its own lowest spin, with 1 unpaired electron in rev-vdW-DF2, but 3 in r²SCAN+rVV10. On the face they all began from rev-vdW-DF2's spin, so one that favours another may bind it too weakly, by up to several tenths of an eV. Near or below the simulated amounts of O*, DFT's layers rebuild the face or react, so their saturation is unsure, and a real face may go on reacting.", "rev-vdW-DF2": 748.0, "r²SCAN+rVV10": 823.0, "optB88-vdW": 798.0}]}, {"quantity": "the lowest temperature at which one dose of the precursor by itself leaves a C atom a nm² in broken ligands, in K", "methods_and_checks": ["Our own mean-field simulations of thermal ALD on one face of the film, every 25 °C from 50 to 650 °C, with rate constants from plane-wave DFT: rev-vdW-DF2's structures and vibrations, and each functional's single points. Doses are 10 Pa of the precursor for 2 s and 100 Pa of each co-reactant for 10 s. optB88-vdW is close kin to rev-vdW-DF2, and RPBE has no dispersion, which can give a molecule a false barrier to landing. The model has only the film's own surface and buries free carbon only where a quantity says so, so it can miss the decomposition that ends a real window. It assumes that by-products never return, so that an uphill cycle can run, that a dose of Si or B limits itself, and that just one layer of a compound film can react in a cycle, and mixes freely. It also assumes that H and a co-reactant's own species don't crowd the precursor's, though in DFT's layers they do. Many windows rest on that, so a note gives rev-vdW-DF2's value with shared crowding where it differs. Each cycle has its own list of steps, whose choice can change a carbon-bearing precursor's growth hundreds of times, and decide whether there is any. A full layer can jam, since a step's products need their whole size in it, which can give a false lack of growth. Growth can be very sensitive to those sizes: making one residue 7% smaller cut one cycle's a hundredfold, and giving fragments that differ only in H their own sizes, in place of one, moved some onsets by over 200 K, in several functionals alike. Growth counts as the film's where it's near its composition, the precursor doesn't go on depositing with its residues, and no one foreign solid stays favoured, with over one atom a nm² of its foreign elements on the face, through all the doses (in unlimited growth, the precursor's) of the last cycle, or of most of the last ones where they swing. One usually is after some dose, so a real film may be impure. Growth doesn't count as self-limited where a longer dose of the precursor, or of a co-reactant with Al or Zn, was found to raise the deposit steeply, to several layers. All four functionals put every checked deposition from a halide, a carbonyl or RuO4 too far uphill, by about half of its enthalpy's mean size, so a lack of growth, or etching, may be false even where they agree. This model missed our pass mark against published processes (70% of each outcome right, and temperatures within 50 K, better than guessing their median and 75% in order). So did an earlier version, whose cases guided its changes. It ran at its own doses, on flat faces, and is fitted to no case, but wasn't built blind to any. Growth counted, self-limited or not, at any temperature that the paper tried, unless one foreign solid stayed favoured. The figures are rev-vdW-DF2's. Its new cases are too few for a pass. Of 6 processes that grew the metal, it grew it in 3, but all of those are just old cases with one more dose. In 6 that grew an oxide or a nitride, it grew no metal, but nothing else either. For 7 precursors, its temperatures of decomposition were a mean 219 K from the published ones (42% of the absolute temperature; +162 K with its sign), or 120 K (23%; +40 K) if their carbon can become graphite, against 85 K for guessing their median. Many of the published ones are only upper bounds, and one is disputed. On the old cases, which are no test of the changes, it grew the metal in 19 of the 24 that did (RPBE in 4, and rev-vdW-DF2 in 2 if every adsorbate crowds every other), and wrongly in 3 of the 11 that didn't. It was off by 78 K (16%; +58 K) in 18 lowest reported temperatures of growth, against 47 K for guessing, and by 267 K (50%; +255 K) in 8 of decomposition, or 126 K (24%; +37 K) with graphite, against 86 K. Temperatures outside 50 to 650 °C count as those ends, and without graphite 9 of the 15 precursors didn't decompose below 650 °C. Most of the processes that grew the metal burn the ligands of Ru, Rh or Ir, and none confirms the model's growth from a chloride, or of a silicide or an aluminide. The model also missed our pass mark on published processes for Co, Cu, Ni, Pt, W and four nitrides, with no silicide or aluminide among them. They were listed beforehand, but the model was then changed after runs on closely related cycles, and a few weren't calculated. In rev-vdW-DF2 it grew the metal in 13 of 15 that did (7 if every adsorbate crowds every other, and 4 in RPBE), though two of those were only a Cu precursor's own decomposition. The count stayed at 13 until more of nitrogen's steps were added, which made it 14, but that came after these results had been seen, so the gain is no test. It grew the metal in just 2 of 12 more that had been set aside as poorer tests. It grew a conducting nitride in 2 of 10 that did, and only from 450 °C. Of 28 that gave an oxide, another nitride or nothing, it wrongly grew the conductor in 11 (4 with that crowding), and nothing in 14. With O₂ or O₃ as the only co-reactant, all 12 processes of Co, Cu, Ni and W really gave oxides, but it gave the metal in 7. It was off by a mean 122 K (23% of the absolute temperature; +89 K with its sign) in 11 lowest reported temperatures of growth, most of all on the nitrides, against 79 K for guessing their median. In 11 temperatures of decomposition, many only bounds and none on Cu or Ni, it was off by 264 K (51%; +264 K), or 135 K (26%; +84 K) with graphite, against 66 K. Those figures count as 650 °C the 2 that didn't grow below that, and the 7 that didn't decompose (1 with graphite)."], "members": [{"member": "Co(0001)", "note": "None up to 923 K in RPBE. Perhaps lower in rev-vdW-DF2, r²SCAN+rVV10 and optB88-vdW. With no Hubbard U, rev-vdW-DF2 forms CoO from its elements with a static energy of -1.58 eV, 32% less in size than r²SCAN+rVV10's -2.33, so it may miss an oxide. The precursor's carbon has no sink in the model's main runs, so any that stays shuts the face, and limits the growth by assumption. A lack of deposition by the precursor alone, or a window's upper end, is therefore no sign that it's stable. In the other limit, if its carbon can also become graphite with no barrier, which may be too easy, the precursor alone first goes on depositing at 150 °C in rev-vdW-DF2. Only bare C atoms and chains become graphite, so any other fragments can jam the face, and delay that by over 100 K. Each functional takes free Co(acac)2 at its own lowest spin, with 1 unpaired electron in rev-vdW-DF2, but 3 in r²SCAN+rVV10. On the face they all began from rev-vdW-DF2's spin, so one that favours another may bind it too weakly, by up to several tenths of an eV. Near or below the simulated amounts of C*, DFT's layers rebuild the face or react, so their saturation is unsure, and a real face may go on reacting.", "rev-vdW-DF2": 323.0, "r²SCAN+rVV10": 323.0, "optB88-vdW": 323.0}, {"member": "CoSi(100)", "note": "None up to 923 K in RPBE. Perhaps lower in rev-vdW-DF2, r²SCAN+rVV10 and optB88-vdW. Any metal from the precursor by itself grows at this compound face's rates, though it would soon cover the face, so such growth may be false. The precursor's carbon has no sink in the model's main runs, so any that stays shuts the face, and limits the growth by assumption. A lack of deposition by the precursor alone, or a window's upper end, is therefore no sign that it's stable. In the other limit, if its carbon can also become graphite with no barrier, which may be too easy, the precursor alone still stops up to 650 °C in rev-vdW-DF2. Other residues, or fragments that don't reach bare C, can still shut the face, so that is no sign of stability either. Each functional takes free Co(acac)2 at its own lowest spin, with 1 unpaired electron in rev-vdW-DF2, but 3 in r²SCAN+rVV10. On the face they all began from rev-vdW-DF2's spin, so one that favours another may bind it too weakly, by up to several tenths of an eV.", "rev-vdW-DF2": 323.0, "r²SCAN+rVV10": 323.0, "optB88-vdW": 323.0}, {"member": "CoSi₂(110)", "note": "None up to 923 K in RPBE. Perhaps lower in rev-vdW-DF2, r²SCAN+rVV10 and optB88-vdW. The precursor's carbon has no sink in the model's main runs, so any that stays shuts the face, and limits the growth by assumption. A lack of deposition by the precursor alone, or a window's upper end, is therefore no sign that it's stable. In the other limit, if its carbon can also become graphite with no barrier, which may be too easy, the precursor alone still stops up to 650 °C in rev-vdW-DF2. Other residues, or fragments that don't reach bare C, can still shut the face, so that is no sign of stability either. Each functional takes free Co(acac)2 at its own lowest spin, with 1 unpaired electron in rev-vdW-DF2, but 3 in r²SCAN+rVV10. On the face they all began from rev-vdW-DF2's spin, so one that favours another may bind it too weakly, by up to several tenths of an eV.", "rev-vdW-DF2": 323.0, "r²SCAN+rVV10": 323.0, "optB88-vdW": 323.0}, {"member": "CoSi₂(111)", "note": "None up to 923 K in RPBE. Perhaps lower in rev-vdW-DF2, r²SCAN+rVV10 and optB88-vdW. Any metal from the precursor by itself grows at this compound face's rates, though it would soon cover the face, so such growth may be false. The precursor's carbon has no sink in the model's main runs, so any that stays shuts the face, and limits the growth by assumption. A lack of deposition by the precursor alone, or a window's upper end, is therefore no sign that it's stable. In the other limit, if its carbon can also become graphite with no barrier, which may be too easy, the precursor alone still stops up to 650 °C in rev-vdW-DF2. Other residues, or fragments that don't reach bare C, can still shut the face, so that is no sign of stability either. Each functional takes free Co(acac)2 at its own lowest spin, with 1 unpaired electron in rev-vdW-DF2, but 3 in r²SCAN+rVV10. On the face they all began from rev-vdW-DF2's spin, so one that favours another may bind it too weakly, by up to several tenths of an eV. Near or below the simulated amounts of O*, DFT's layers rebuild the face or react, so their saturation is unsure, and a real face may go on reacting.", "rev-vdW-DF2": 323.0, "r²SCAN+rVV10": 323.0, "optB88-vdW": 323.0}], "agreement": {"margin": 25.0, "all methods": {"on_each_member's_sign": {"agree": 4, "disagree": 0}, "on_each_pair's_order": {"agree": 0, "disagree": 0, "too_close_to_tell": 6}}, "r²SCAN+rVV10 against rev-vdW-DF2": {"on_each_member's_sign": {"agree": 4, "disagree": 0}, "on_each_pair's_order": {"agree": 0, "disagree": 0, "too_close_to_tell": 6}, "mean_difference": 0.0, "mean_absolute_difference_as_percent_of_the_mean_size": 0.0, "mean_absolute_difference_in_changes_between_members_as_percent_of_their_mean_size": null}, "optB88-vdW against rev-vdW-DF2": {"on_each_member's_sign": {"agree": 4, "disagree": 0}, "on_each_pair's_order": {"agree": 0, "disagree": 0, "too_close_to_tell": 6}, "mean_difference": 0.0, "mean_absolute_difference_as_percent_of_the_mean_size": 0.0, "mean_absolute_difference_in_changes_between_members_as_percent_of_their_mean_size": null}}}, {"quantity": "the width of the film's window of self-limited growth up to 400 °C, in K (25 for each temperature in it)", "methods_and_checks": ["Our own mean-field simulations of thermal ALD on one face of the film, every 25 °C from 50 to 650 °C, with rate constants from plane-wave DFT: rev-vdW-DF2's structures and vibrations, and each functional's single points. Doses are 10 Pa of the precursor for 2 s and 100 Pa of each co-reactant for 10 s. optB88-vdW is close kin to rev-vdW-DF2, and RPBE has no dispersion, which can give a molecule a false barrier to landing. The model has only the film's own surface and buries free carbon only where a quantity says so, so it can miss the decomposition that ends a real window. It assumes that by-products never return, so that an uphill cycle can run, that a dose of Si or B limits itself, and that just one layer of a compound film can react in a cycle, and mixes freely. It also assumes that H and a co-reactant's own species don't crowd the precursor's, though in DFT's layers they do. Many windows rest on that, so a note gives rev-vdW-DF2's value with shared crowding where it differs. Each cycle has its own list of steps, whose choice can change a carbon-bearing precursor's growth hundreds of times, and decide whether there is any. A full layer can jam, since a step's products need their whole size in it, which can give a false lack of growth. Growth can be very sensitive to those sizes: making one residue 7% smaller cut one cycle's a hundredfold, and giving fragments that differ only in H their own sizes, in place of one, moved some onsets by over 200 K, in several functionals alike. Growth counts as the film's where it's near its composition, the precursor doesn't go on depositing with its residues, and no one foreign solid stays favoured, with over one atom a nm² of its foreign elements on the face, through all the doses (in unlimited growth, the precursor's) of the last cycle, or of most of the last ones where they swing. One usually is after some dose, so a real film may be impure. Growth doesn't count as self-limited where a longer dose of the precursor, or of a co-reactant with Al or Zn, was found to raise the deposit steeply, to several layers. All four functionals put every checked deposition from a halide, a carbonyl or RuO4 too far uphill, by about half of its enthalpy's mean size, so a lack of growth, or etching, may be false even where they agree. This model missed our pass mark against published processes (70% of each outcome right, and temperatures within 50 K, better than guessing their median and 75% in order). So did an earlier version, whose cases guided its changes. It ran at its own doses, on flat faces, and is fitted to no case, but wasn't built blind to any. Growth counted, self-limited or not, at any temperature that the paper tried, unless one foreign solid stayed favoured. The figures are rev-vdW-DF2's. Its new cases are too few for a pass. Of 6 processes that grew the metal, it grew it in 3, but all of those are just old cases with one more dose. In 6 that grew an oxide or a nitride, it grew no metal, but nothing else either. For 7 precursors, its temperatures of decomposition were a mean 219 K from the published ones (42% of the absolute temperature; +162 K with its sign), or 120 K (23%; +40 K) if their carbon can become graphite, against 85 K for guessing their median. Many of the published ones are only upper bounds, and one is disputed. On the old cases, which are no test of the changes, it grew the metal in 19 of the 24 that did (RPBE in 4, and rev-vdW-DF2 in 2 if every adsorbate crowds every other), and wrongly in 3 of the 11 that didn't. It was off by 78 K (16%; +58 K) in 18 lowest reported temperatures of growth, against 47 K for guessing, and by 267 K (50%; +255 K) in 8 of decomposition, or 126 K (24%; +37 K) with graphite, against 86 K. Temperatures outside 50 to 650 °C count as those ends, and without graphite 9 of the 15 precursors didn't decompose below 650 °C. Most of the processes that grew the metal burn the ligands of Ru, Rh or Ir, and none confirms the model's growth from a chloride, or of a silicide or an aluminide. The model also missed our pass mark on published processes for Co, Cu, Ni, Pt, W and four nitrides, with no silicide or aluminide among them. They were listed beforehand, but the model was then changed after runs on closely related cycles, and a few weren't calculated. In rev-vdW-DF2 it grew the metal in 13 of 15 that did (7 if every adsorbate crowds every other, and 4 in RPBE), though two of those were only a Cu precursor's own decomposition. The count stayed at 13 until more of nitrogen's steps were added, which made it 14, but that came after these results had been seen, so the gain is no test. It grew the metal in just 2 of 12 more that had been set aside as poorer tests. It grew a conducting nitride in 2 of 10 that did, and only from 450 °C. Of 28 that gave an oxide, another nitride or nothing, it wrongly grew the conductor in 11 (4 with that crowding), and nothing in 14. With O₂ or O₃ as the only co-reactant, all 12 processes of Co, Cu, Ni and W really gave oxides, but it gave the metal in 7. It was off by a mean 122 K (23% of the absolute temperature; +89 K with its sign) in 11 lowest reported temperatures of growth, most of all on the nitrides, against 79 K for guessing their median. In 11 temperatures of decomposition, many only bounds and none on Cu or Ni, it was off by 264 K (51%; +264 K), or 135 K (26%; +84 K) with graphite, against 66 K. Those figures count as 650 °C the 2 that didn't grow below that, and the 7 that didn't decompose (1 with graphite)."], "members": [{"member": "Co(0001)", "note": "With no Hubbard U, rev-vdW-DF2 forms CoO from its elements with a static energy of -1.58 eV, 32% less in size than r²SCAN+rVV10's -2.33, so it may miss an oxide. The precursor's carbon has no sink in the model's main runs, so any that stays shuts the face, and limits the growth by assumption. A lack of deposition by the precursor alone, or a window's upper end, is therefore no sign that it's stable. In the other limit, if its carbon can also become graphite with no barrier, which may be too easy, the precursor alone first goes on depositing at 150 °C in rev-vdW-DF2. Only bare C atoms and chains become graphite, so any other fragments can jam the face, and delay that by over 100 K. Each functional takes free Co(acac)2 at its own lowest spin, with 1 unpaired electron in rev-vdW-DF2, but 3 in r²SCAN+rVV10. On the face they all began from rev-vdW-DF2's spin, so one that favours another may bind it too weakly, by up to several tenths of an eV. Near or below the simulated amounts of C*, DFT's layers rebuild the face or react, so their saturation is unsure, and a real face may go on reacting.", "rev-vdW-DF2": 0.0, "r²SCAN+rVV10": 0.0, "optB88-vdW": 0.0, "RPBE": 0.0}, {"member": "CoSi(100)", "note": "Any metal from the precursor by itself grows at this compound face's rates, though it would soon cover the face, so such growth may be false. The precursor's carbon has no sink in the model's main runs, so any that stays shuts the face, and limits the growth by assumption. A lack of deposition by the precursor alone, or a window's upper end, is therefore no sign that it's stable. In the other limit, if its carbon can also become graphite with no barrier, which may be too easy, the precursor alone still stops up to 650 °C in rev-vdW-DF2. Other residues, or fragments that don't reach bare C, can still shut the face, so that is no sign of stability either. Each functional takes free Co(acac)2 at its own lowest spin, with 1 unpaired electron in rev-vdW-DF2, but 3 in r²SCAN+rVV10. On the face they all began from rev-vdW-DF2's spin, so one that favours another may bind it too weakly, by up to several tenths of an eV.", "rev-vdW-DF2": 0.0, "r²SCAN+rVV10": 0.0, "optB88-vdW": 0.0, "RPBE": 0.0}, {"member": "CoSi₂(110)", "note": "The precursor's carbon has no sink in the model's main runs, so any that stays shuts the face, and limits the growth by assumption. A lack of deposition by the precursor alone, or a window's upper end, is therefore no sign that it's stable. In the other limit, if its carbon can also become graphite with no barrier, which may be too easy, the precursor alone still stops up to 650 °C in rev-vdW-DF2. Other residues, or fragments that don't reach bare C, can still shut the face, so that is no sign of stability either. Each functional takes free Co(acac)2 at its own lowest spin, with 1 unpaired electron in rev-vdW-DF2, but 3 in r²SCAN+rVV10. On the face they all began from rev-vdW-DF2's spin, so one that favours another may bind it too weakly, by up to several tenths of an eV.", "rev-vdW-DF2": 0.0, "r²SCAN+rVV10": 0.0, "optB88-vdW": 0.0, "RPBE": 0.0}, {"member": "CoSi₂(111)", "note": "Any metal from the precursor by itself grows at this compound face's rates, though it would soon cover the face, so such growth may be false. The precursor's carbon has no sink in the model's main runs, so any that stays shuts the face, and limits the growth by assumption. A lack of deposition by the precursor alone, or a window's upper end, is therefore no sign that it's stable. In the other limit, if its carbon can also become graphite with no barrier, which may be too easy, the precursor alone still stops up to 650 °C in rev-vdW-DF2. Other residues, or fragments that don't reach bare C, can still shut the face, so that is no sign of stability either. Each functional takes free Co(acac)2 at its own lowest spin, with 1 unpaired electron in rev-vdW-DF2, but 3 in r²SCAN+rVV10. On the face they all began from rev-vdW-DF2's spin, so one that favours another may bind it too weakly, by up to several tenths of an eV. Near or below the simulated amounts of O*, DFT's layers rebuild the face or react, so their saturation is unsure, and a real face may go on reacting.", "rev-vdW-DF2": 0.0, "r²SCAN+rVV10": 0.0, "optB88-vdW": 0.0, "RPBE": 0.0}], "agreement": {"margin": 25.0, "all methods but RPBE": {"on_each_member's_sign": {"agree": 0, "disagree": 0, "too_close_to_tell": 4}, "on_each_pair's_order": {"agree": 0, "disagree": 0, "too_close_to_tell": 6}}, "all methods": {"on_each_member's_sign": {"agree": 0, "disagree": 0, "too_close_to_tell": 4}, "on_each_pair's_order": {"agree": 0, "disagree": 0, "too_close_to_tell": 6}}, "r²SCAN+rVV10 against rev-vdW-DF2": {"on_each_member's_sign": {"agree": 0, "disagree": 0, "too_close_to_tell": 4}, "on_each_pair's_order": {"agree": 0, "disagree": 0, "too_close_to_tell": 6}, "mean_difference": 0.0, "mean_absolute_difference_as_percent_of_the_mean_size": null, "mean_absolute_difference_in_changes_between_members_as_percent_of_their_mean_size": null}, "optB88-vdW against rev-vdW-DF2": {"on_each_member's_sign": {"agree": 0, "disagree": 0, "too_close_to_tell": 4}, "on_each_pair's_order": {"agree": 0, "disagree": 0, "too_close_to_tell": 6}, "mean_difference": 0.0, "mean_absolute_difference_as_percent_of_the_mean_size": null, "mean_absolute_difference_in_changes_between_members_as_percent_of_their_mean_size": null}, "RPBE against rev-vdW-DF2": {"on_each_member's_sign": {"agree": 0, "disagree": 0, "too_close_to_tell": 4}, "on_each_pair's_order": {"agree": 0, "disagree": 0, "too_close_to_tell": 6}, "mean_difference": 0.0, "mean_absolute_difference_as_percent_of_the_mean_size": null, "mean_absolute_difference_in_changes_between_members_as_percent_of_their_mean_size": null}}}]}